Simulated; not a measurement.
{"material": "amorphous Al₆₈Ta₂₅Si₇ oxide", "family": "silicate, aluminate and oxynitride glasses", "design": {"Al": 68, "Mg": 0, "Sr": 0, "La": 0, "Y": 0, "Sc": 0, "Ta": 25, "Ti": 0, "nitrogen": 0}, "nominal_atomic_percent": {"Al": 24.42, "Ta": 8.98, "Si": 2.51, "O": 64.09}, "method": "One small cell of this glass, which a learned potential quenched from the melt. r²SCAN in the DFT code relaxed the atoms without spin, in a cell whose volume the potential had set, and HSE06 was run on the result. A gap lies between a cell's highest filled and lowest empty levels at Γ, so tail and defect states count. The formation energy is from the elements' crystals and O₂ and N₂ molecules, with no correction. The quench is many orders of magnitude faster than any real melt's, and the glass has no hydrogen or pores, so a deposited film may be denser or lighter. This composition may crystallise or unmix when it is really melted.", "check_against_measurements": "None of these values has been checked against measurements.", "atoms_in_the_cell": {"Al": 19, "O": 50, "Si": 2, "Ta": 7}, "shows_crystalline_order": false, "formation_energy_ev_per_atom": -3.051, "r2scan_gap_ev": 4.223, "hse06_gap_ev": 5.382, "relaxation": {"converged": true, "steps": 8, "energy_change_ev": -0.16, "largest_force_left_ev_per_angstrom": 0.051}, "structure_from_the_learned_potential": {"cubic_cell_side_angstrom": 9.994, "positions_angstrom": {"Al": [[8.831, 9.933, 5.927], [5.771, 0.029, 5.631], [4.308, 5.359, 5.175], [6.837, 5.48, 2.607], [2.934, 5.591, 0.296], [5.897, 5.676, 9.366], [2.399, 8.371, 9.389], [4.481, 7.777, 7.327], [7.962, 3.494, 9.326], [9.746, 9.619, 8.753], [4.338, 0.805, 8.229], [6.425, 7.088, 4.767], [9.211, 7.22, 6.366], [5.398, 9.331, 2.727], [3.758, 3.6, 8.286], [7.138, 4.711, 6.528], [5.762, 1.588, 0.463], [8.584, 1.088, 1.362], [2.51, 3.698, 3.027]], "O": [[7.398, 2.275, 0.508], [0.898, 3.66, 3.702], [9.345, 8.823, 7.246], [5.555, 0.874, 1.989], [7.247, 0.307, 6.379], [0.668, 8.376, 9.6], [0.697, 1.085, 8.222], [3.835, 8.595, 2.957], [8.63, 9.423, 2.104], [9.579, 6.168, 7.838], [8.303, 3.783, 5.635], [0.806, 3.633, 6.955], [8.284, 9.907, 9.706], [9.897, 6.682, 1.71], [6.363, 5.415, 0.983], [5.62, 5.7, 3.879], [2.948, 0.145, 9.389], [3.626, 3.612, 4.464], [8.11, 4.351, 2.958], [0.252, 1.398, 0.794], [2.989, 7.335, 0.737], [5.144, 1.438, 4.842], [3.954, 2.258, 6.999], [6.881, 4.602, 8.321], [7.603, 6.416, 6.016], [7.663, 6.936, 3.311], [5.704, 0.173, 9.251], [3.217, 4.863, 6.886], [2.704, 5.161, 1.982], [2.861, 7.594, 7.906], [1.166, 8.205, 3.263], [8.674, 1.722, 3.037], [6.119, 8.331, 1.447], [2.647, 2.387, 1.819], [9.76, 1.454, 5.802], [4.251, 5.02, 9.299], [1.535, 5.676, 9.224], [4.616, 2.321, 9.326], [2.22, 3.205, 9.132], [2.997, 6.221, 4.33], [5.537, 4.038, 5.959], [9.062, 8.489, 4.893], [0.73, 6.41, 5.742], [9.124, 4.56, 0.073], [5.038, 6.831, 5.997], [6.035, 8.821, 4.346], [4.625, 9.531, 6.944], [8.64, 2.608, 8.033], [5.636, 7.377, 8.698], [8.04, 7.213, 9.611]], "Si": [[9.971, 2.238, 7.244], [4.574, 2.747, 5.519]], "Ta": [[1.393, 5.405, 7.163], [1.966, 1.733, 0.207], [9.236, 7.996, 3.001], [9.698, 6.289, 9.844], [6.789, 8.639, 9.792], [9.098, 3.224, 4.016], [2.668, 7.207, 2.819]]}}, "structure_relaxed_by_dft": {"cubic_cell_side_angstrom": 9.994, "positions_angstrom": {"Al": [[8.822, 9.942, 5.923], [5.768, 0.025, 5.634], [4.323, 5.363, 5.167], [6.871, 5.479, 2.603], [2.933, 5.575, 0.301], [5.893, 5.697, 9.379], [2.395, 8.351, 9.389], [4.454, 7.775, 7.32], [7.94, 3.49, 9.317], [9.771, 9.642, 8.753], [4.342, 0.797, 8.234], [6.44, 7.089, 4.75], [9.212, 7.243, 6.382], [5.413, 9.347, 2.723], [3.742, 3.612, 8.27], [7.147, 4.715, 6.513], [5.738, 1.591, 0.483], [8.613, 1.091, 1.363], [2.492, 3.668, 3.027]], "O": [[7.374, 2.281, 0.509], [0.883, 3.594, 3.694], [9.339, 8.85, 7.254], [5.485, 0.901, 2.009], [7.237, 0.276, 6.404], [0.672, 8.397, 9.6], [0.7, 1.11, 8.205], [3.879, 8.544, 2.91], [8.769, 9.405, 2.102], [9.601, 6.228, 7.856], [8.256, 3.763, 5.595], [0.757, 3.654, 6.954], [8.297, 9.921, 9.723], [9.96, 6.656, 1.72], [6.302, 5.407, 1.004], [5.655, 5.687, 3.886], [2.95, 0.136, 9.385], [3.636, 3.608, 4.459], [8.161, 4.351, 2.914], [0.276, 1.442, 0.79], [2.991, 7.313, 0.727], [5.155, 1.445, 4.858], [3.94, 2.256, 7.003], [6.875, 4.624, 8.32], [7.608, 6.43, 6.017], [7.681, 6.953, 3.282], [5.701, 0.174, 9.263], [3.2, 4.864, 6.896], [2.718, 5.14, 1.994], [2.836, 7.573, 7.894], [1.222, 8.206, 3.308], [8.563, 1.689, 3.056], [6.214, 8.401, 1.429], [2.682, 2.37, 1.802], [9.722, 1.477, 5.796], [4.25, 5.015, 9.289], [1.514, 5.667, 9.239], [4.571, 2.313, 9.347], [2.2, 3.229, 9.149], [3.021, 6.234, 4.332], [5.523, 4.041, 5.97], [9.057, 8.491, 4.893], [0.698, 6.365, 5.737], [9.086, 4.56, 0.081], [5.045, 6.834, 5.997], [6.044, 8.831, 4.338], [4.614, 9.53, 6.946], [8.608, 2.592, 8.029], [5.617, 7.397, 8.702], [8.027, 7.185, 9.638]], "Si": [[9.942, 2.244, 7.236], [4.568, 2.745, 5.521]], "Ta": [[1.371, 5.422, 7.168], [1.995, 1.738, 0.202], [9.3, 7.977, 3.023], [9.684, 6.273, 9.864], [6.814, 8.656, 9.754], [9.072, 3.197, 3.992], [2.682, 7.185, 2.807]]}}, "run_times": ["a learned potential's quench at 7 K/ps in LAMMPS, 4 melts to a run, 4 runs (401 atoms): 5,173 to 5,229 s each on 4 vCPUs (AMD EPYC).", "a learned potential's quench of 6 small cells in LAMMPS (78 atoms): 255 s on 4 vCPUs (AMD EPYC).", "r²SCAN relaxation, 6 runs (78 atoms): 30 to 70 s each on 16 vCPUs (AMD EPYC, Intel Xeon).", "r²SCAN single point, 6 runs (78 atoms): 7 to 11 s each on 16 vCPUs (AMD EPYC, Intel Xeon).", "HSE06 single point, 6 runs (78 atoms): 13 to 23 s each on 16 vCPUs (AMD EPYC)."]}